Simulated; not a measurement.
{"reaction": "MoCp2Cl2 + SiH3 → MoCp2Cl + SiH3Cl", "what": "Abstraction in the gas: SiH3 takes Cl from Mo.", "abbreviations": {"Cp": "cyclopentadienyl, C5H5"}, "about": "One reaction of two uncharged molecules in the gas. The first is a precursor for atomic layer or chemical vapour deposition, a fragment of one or the product of its earlier exchanges, and the other a co-reactant, etchant, by-product or radical that it may meet. Such reactions run where doses overlap, and are only analogues of those on a surface. The reaction was listed by rule, so the same pair may react faster in another way, and its molecules may never have been made. Each is taken as a monomer, though some, such as BH3 and many of Al's, dimerise. Formulas show which atoms are joined, and no multiple bonds.", "method": {"program": "PySCF 2.15.1, in Gaussian basis sets with density fitting. Elements beyond Kr have scalar-relativistic core potentials, and lighter ones no relativity.", "search": "The learned potential OrbMol-v2 searched each molecule's shapes, conformers and spins. It sought the path from random guesses with the bonds half made, and by drawing the free molecules together, and followed each saddle down on both sides. Isomers of one complex are taken to interconvert freely.", "structures": "The lowest few forms of each molecule and the lowest path's saddles were relaxed in ωB97X-D3(BJ), in def2-TZVP with def2-SVP on C and H. So were that path's intermediates, and the reactants' complex and the deepest one where the potential binds them by over 34 kJ/mol, in one whole spin. That functional also gave the harmonic vibrations (by finite differences), the dipoles, the Mayer bond orders and the Hirshfeld charges, whose free atoms are spherical, spin-restricted Hartree–Fock ones.", "energies": "Single points on those structures in def2-TZVPD, with no counterpoise correction. ωB97M-V is the main method, and each molecule has the spin that is lowest in it. Open shells are unrestricted, and so is a singlet saddle, pair's complex or molecule with a partly filled d shell, where ωB97X-D3(BJ) finds that lower. Those states were tested for stability only in that functional, from which the others start. The d⁰ molecules of Cr, Ru and Os were tested too, unless a doubt says otherwise, but are taken as open shells only where all four functionals prefer that by 8 kJ/mol or more, since exact exchange favours it. Other singlet molecules are restricted and untested. r²SCAN has no exact exchange, and usually puts barriers too low. Spin–orbit coupling is left out, but for the levels of free O, OH and halogen atoms, which are from separate first-order PBE0 runs in our DFT code.", "thermal_terms": "Ideal gases at 1 bar, of rigid rotors with unscaled harmonic vibrations, each in one conformer. The entropy of modes under about 100 cm⁻¹ is damped by Grimme's formula. All the methods share these terms."}, "known_errors": ["Against measurements on small molecules, ωB97M-V missed three of our five marks. Its reaction enthalpies are off by 7 kJ/mol on average (8%) in 27 cases with no transition metal, which passed, and by 20 (24%) in 14 with one, which missed. Its 16 rates of abstraction are off threefold on average, which passed. Its 12 other rates are off twentyfold, and their changes between like cases by 106%, which missed. The worst are its only two of transition metals: Ti(NMe2)4 with NH3 is ten million times too slow, for no known reason, and Fe(CO)4 with H2, which changes spin, 20,000 times too fast. Its 20 activation energies are off by 7 kJ/mol (42%), which missed. In that order CCSD(T), which lacks that Ti case, is off by 6%, 16%, elevenfold, eightfold and 21%. Four more cases have no calculated rate. Nearly all the rates are of silanes and germanes, and none is of Mo, W, Ru, Rh or Ir, nor of an exchange between centres, a silylation, an addition to an oxo or a transfer of O.", "In 47 random cases with a rate, most of them small, a separate search from other random starts gave one over ten times higher in 1 (2%), by 300,000 times, and over ten times lower in 2.", "DFT refines only the potential's lowest saddle for a stage, unless that fails. "], "molecules": {"MoCp2Cl2": {"spin": "singlet", "reacting_bonds": ["Mo–Cl 2.44 Å, order 0.91"], "charges_e": ["Mo +0.50"], "dipole_D": 7.45, "symmetry_number": 1}, "SiH3": {"spin": "doublet", "dipole_D": 0.01, "symmetry_number": 3}, "MoCp2Cl": {"spin": "doublet", "charges_e": ["Mo +0.41"], "dipole_D": 4.37, "symmetry_number": 2}, "SiH3Cl": {"spin": "singlet", "reacting_bonds": ["Si–Cl 2.05 Å, order 1.13"], "charges_e": ["Si +0.34"], "dipole_D": 1.34, "symmetry_number": 3}}, "reaction_enthalpy_at_298_K_kJ_mol": {"ωB97M-V": -180.7, "PW6B95-D3(BJ)": -166.5, "PBE0-D3(BJ)": -163.8, "r²SCAN-D4": -152.9, "range": "27.8 kJ/mol, 17% of their mean size", "signs": "agree"}, "of_which_zero_point_kJ_mol": 5.1, "ωB97M-V_reaction_free_energy_at_1_bar_kJ_mol": {"100 °C": -180.6, "200 °C": -180.3, "300 °C": -180.0, "400 °C": -179.6}, "paths": [{"whole_spin": "doublet", "tries": 296, "path": "The lowest found, which DFT didn't confirm whole, so it has no rate. A lower one may exist.", "stages": [{"no_saddle_in_DFT": "The potential has one between the reactants' complex and the products' complex. DFT converged no saddle from it.", "electronic_energy_of_the_potentials_saddle_over_the_free_reactants_kJ_mol": {"ωB97M-V": 10.1, "PW6B95-D3(BJ)": 5.8, "PBE0-D3(BJ)": 10.5, "r²SCAN-D4": 9.6, "range": "4.7 kJ/mol, 52% of their mean size", "signs": "agree"}}], "lowest_complexes_found": [{"what": "the reactants' complex", "enthalpy_over_the_free_reactants_at_298_K_kJ_mol": {"ωB97M-V": -13.6, "PW6B95-D3(BJ)": -16.4, "PBE0-D3(BJ)": -13.3, "r²SCAN-D4": -9.9, "range": "6.5 kJ/mol, 49% of their mean size", "signs": "agree"}, "entropy_at_298_K_J_mol_K": -136.7, "parting": ["Mo–Cl 2.44 Å, order 0.89"], "forming": ["Si–Cl 3.17 Å, order 0.08"], "charge_on_the_first_reactants_atoms_e": 0.15, "spin_on_them": 0.1}]}], "run_times": ["search over shapes, conformers and spins, with the learned potential OrbMol-v2, 4 runs (4 to 23 atoms): 12 to 329 s each on 4 vCPUs (AMD EPYC).", "ωB97X-D3(BJ) relaxations and vibrations, and single points in four functionals, in PySCF (23 atoms): 3,498 s on 16 vCPUs (Intel Xeon).", "ωB97X-D3(BJ) relaxations and vibrations, and single points in four functionals, in PySCF, 2 runs (4 to 5 atoms): 22 to 37 s each on 4 vCPUs (AMD EPYC).", "ωB97X-D3(BJ) relaxations and vibrations, and single points in four functionals, in PySCF (22 atoms): 5,822 s on 8 vCPUs (Intel Xeon).", "search for a reaction's path, with the learned potential OrbMol-v2, 2 runs (27 atoms): 2,063 to 2,791 s each on 16 vCPUs (AMD EPYC).", "ωB97X-D3(BJ) saddle search and vibrations, and single points in four functionals, in PySCF (27 atoms): 51,078 s on 16 vCPUs (AMD EPYC).", "ωB97X-D3(BJ) relaxation of a complex, its vibrations, and single points in four functionals, in PySCF (27 atoms): 8,198 s on 16 vCPUs (AMD EPYC)."]}